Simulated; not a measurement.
{"series": "Adsorption of the compounds MCl4 on amorphous HfO₂ with 6.7 OH per nm²", "what_changes": "the central atom M", "about": "These values are gathered from the members' own records, and the series may have further members that aren't given here. A pair of members is compared in the methods that have both. The methods disagree on it if two put it in opposite orders, each by more than any stated margin, and it's otherwise too close to tell if one is within that margin. Signs are counted likewise. A percentage is null where the mean size is within the margin. Agreement between methods doesn't show that they're right.", "quantities": [{"quantity": "adsorption energy, in eV", "methods_and_checks": ["Plane-wave PAW DFT, with one adsorbate in a periodic slab's cell. A learned potential proposed the poses, r²SCAN+rVV10 relaxed the best, and the other functionals took its lowest structure, which they relaxed again on metals and left as it was elsewhere, so another form may be lower in them. Each value is for the lowest structure found in which the adsorbate stays whole, counted from the clean slab and the free adsorbate, and is negative for binding. A member that reacted in every start, or in effect in its lowest structure, is missing. Reactions weren't searched for and no barrier was calculated, so a member with no remark on a lower product may be only metastable too. Members can also differ in their cell, as each one's coverage shows, and unlike surfaces in their slab's thickness and in how fully they're ended."], "members": [{"member": "SiCl4", "note": "0.8 per nm²; Cl bonded to the surface's Hf at 2.67 Å, hydrogen-bonded; the search also met a lower product of a reaction, at -2.05 eV in r²SCAN+rVV10; its class is unchecked against measurements", "r²SCAN+rVV10": -1.48, "rev-vdW-DF2": -1.16, "RPBE-D3": -0.89, "HSE06-D3": -1.66, "ωB97M-V": -1.53}, {"member": "TiCl4", "note": "0.8 per nm²; Ti bonded to the surface's O at 1.71 Å, hydrogen-bonded, with 1 O–H bond of the slab opened, reaching below the outermost atoms; its class is unchecked against measurements", "r²SCAN+rVV10": -2.26, "rev-vdW-DF2": -1.87, "RPBE-D3": -1.85, "HSE06-D3": -2.45, "ωB97M-V": -2.45}, {"member": "GeCl4", "note": "0.8 per nm²; Cl bonded to the surface's Hf at 2.71 Å, hydrogen-bonded; the search also met a lower product of a reaction, at -1.54 eV in r²SCAN+rVV10; its class is unchecked against measurements", "r²SCAN+rVV10": -1.37, "rev-vdW-DF2": -1.0, "RPBE-D3": -0.79, "HSE06-D3": -1.44, "ωB97M-V": -1.32}, {"member": "ZrCl4", "note": "0.8 per nm²; Zr bonded to the surface's O at 1.94 Å, hydrogen-bonded, with 1 O–H bond of the slab opened, reaching below the outermost atoms; its class is unchecked against measurements", "r²SCAN+rVV10": -2.75, "rev-vdW-DF2": -2.25, "RPBE-D3": -1.97, "HSE06-D3": -2.93, "ωB97M-V": -2.86}, {"member": "SnCl4", "note": "0.8 per nm²; Cl bonded to the surface's Hf at 2.77 Å, hydrogen-bonded, reaching below the outermost atoms; its class is unchecked against measurements", "r²SCAN+rVV10": -2.24, "rev-vdW-DF2": -1.75, "RPBE-D3": -1.56, "HSE06-D3": -2.29, "ωB97M-V": -2.18}, {"member": "HfCl4", "note": "0.8 per nm²; Hf bonded to the surface's O at 2.13 Å, hydrogen-bonded, reaching below the outermost atoms; its class is unchecked against measurements", "r²SCAN+rVV10": -2.85, "rev-vdW-DF2": -2.36, "RPBE-D3": -2.17, "HSE06-D3": -3.03, "ωB97M-V": -3.01}], "agreement": {"margin": 0.05, "all methods": {"on_each_member's_sign": {"agree": 6, "disagree": 0}, "on_each_pair's_order": {"agree": 14, "disagree": 0, "too_close_to_tell": 1}}, "rev-vdW-DF2 against r²SCAN+rVV10": {"on_each_member's_sign": {"agree": 6, "disagree": 0}, "on_each_pair's_order": {"agree": 14, "disagree": 0, "too_close_to_tell": 1}, "mean_difference": 0.427, "mean_absolute_difference_as_percent_of_the_mean_size": 19.8, "mean_absolute_difference_in_changes_between_members_as_percent_of_their_mean_size": 12.1}, "RPBE-D3 against r²SCAN+rVV10": {"on_each_member's_sign": {"agree": 6, "disagree": 0}, "on_each_pair's_order": {"agree": 14, "disagree": 0, "too_close_to_tell": 1}, "mean_difference": 0.62, "mean_absolute_difference_as_percent_of_the_mean_size": 28.7, "mean_absolute_difference_in_changes_between_members_as_percent_of_their_mean_size": 19.9}, "HSE06-D3 against r²SCAN+rVV10": {"on_each_member's_sign": {"agree": 6, "disagree": 0}, "on_each_pair's_order": {"agree": 14, "disagree": 0, "too_close_to_tell": 1}, "mean_difference": -0.142, "mean_absolute_difference_as_percent_of_the_mean_size": 6.6, "mean_absolute_difference_in_changes_between_members_as_percent_of_their_mean_size": 9.2}, "ωB97M-V against r²SCAN+rVV10": {"on_each_member's_sign": {"agree": 6, "disagree": 0}, "on_each_pair's_order": {"agree": 14, "disagree": 0, "too_close_to_tell": 1}, "mean_difference": -0.0667, "mean_absolute_difference_as_percent_of_the_mean_size": 4.8, "mean_absolute_difference_in_changes_between_members_as_percent_of_their_mean_size": 17.3}}}]}